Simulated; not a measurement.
{"material": "F-43m SiGe(110) on R-3 MgTiO₃(01-12)", "family": "junctions of semiconductors and insulators", "design": {"substrate": "MgTiO3", "film": "SiGe", "fit": 1}, "method": "One abrupt interface between two stoichiometric slabs in vacuum, at 0 K, with the film strained to the substrate. Indices are on the axes of each space group's standard setting. Each crystal was relaxed beforehand in r²SCAN+rVV10 in VASP. The learned potential PET-MAD ranked its faces and endings, and with D3 chose the arrangement, and but for magnetic metals and some other magnets set the film's thinning and inner displacements and each slab's far face, which DFT holds as they are. r²SCAN+rVV10 in our DFT code (PAW, 480 eV, dipole correction) relaxed up to 6 Å on each side of the interface, and the same atoms of each slab alone, for up to three pairs of endings. The values are those of the pair with the highest work of separation less the cost of its two cuts, which is the potential's less what the bare slabs gain in DFT. Band edges are those of the unstrained bulk crystals in HSE06, plus any spin–orbit shift from r²SCAN in VASP, lined up by the atoms' potentials in each slab's middle, and followed to the interface along any field there.", "check_against_measurements": {"summary": "The valence offsets were compared with published measurements on 103 pairs, whatever face was measured, and the conduction offsets on 40, many of them derived from measured gaps. They were 0.91 and 0.93 eV off (root mean square). Half of the valence offsets were within 0.38 eV, but 19 missed by over 1 eV, and the worst by 3.9 eV. Sorted afterwards, those with a face that is said to be made neutral by a partly filled plane, or with a warning of a field, did no better than predicting no change, and those with a gap of over 6 eV were about 1.2 eV off. The work and the dipole are unchecked. About a fifth of the library was added after this comparison: most of its magnets, ordered alloys and semimetals, every crystal of over 24 atoms, and those with Pr, Nd or a noble gas.", "properties": {"valence offset": {"bar": "missed, with a mean error in a change of 0.92 eV, against a bar of 0.35 and 1.76 for predicting no change", "least_change_taken_as_resolved": "0.95 eV"}, "conduction offset": {"bar": "missed, with a mean error in a change of 0.70 eV, against a bar of 0.35 and 1.42 for predicting no change", "least_change_taken_as_resolved": "0.95 eV"}}}, "known_limit": "Our DFT code often warns that a k-mesh, which is shifted off Γ, lacks the crystal's symmetry. For 107 bulk crystals with that warning, the HSE06 gaps were within 0.1 eV of VASP's. Its effect on the slabs is untested.", "warnings": ["Nothing tests how far the two crystals would react in time, or whether this interface could be grown. Other faces, endings or oxygen contents can give very different values."], "caution": "Some of these results are doubtful; see the notes after them.", "substrate": {"formula": "MgTiO3", "space_group": "R-3", "lattice_lengths_A": [5.045, 5.045, 13.805], "face": "(01-12)", "cells_in_the_ending": 1, "outer_planes_before_relaxing": "O₂, MgTi at 0.4 Å, O₂ at 1.2 Å, MgTiO at 2.1 Å", "on_the_relaxed_bare_face": "each element's outermost atom lies at a depth of 0.0 Å for O, 0.4 Å for Mg and 0.5 Å for Ti", "hse06_gap_eV": 5.27, "r2scan_rvv10_gap_without_spin_orbit_coupling_eV": 4.02, "spin_orbit_coupling_included": false, "bare_ionisation_energy_eV": 7.64, "bare_electron_affinity_eV": 2.37}, "film": {"formula": "SiGe", "space_group": "F-43m", "lattice_lengths_A": [5.53, 5.53, 5.53], "face": "(110)", "cells_in_the_ending": 1, "outer_planes_before_relaxing": "SiGe, SiGe at 2.0 Å", "on_the_relaxed_bare_face": "each element's outermost atom lies at a depth of 0.0 Å for Ge and 0.9 Å for Si", "note": "The lattice lengths are the unstrained crystal's, and the bare levels the strained film's.", "hse06_gap_eV": 1.01, "r2scan_rvv10_gap_without_spin_orbit_coupling_eV": 0.72, "spin_orbit_coupling_included": true, "bare_ionisation_energy_eV": 5.17, "bare_electron_affinity_eV": 4.16}, "fit": "4 cells of SiGe(110) on 3 of MgTiO₃(01-12), with [001] along [01-1-1], in 82.4 Å² and 254 atoms; the film is strained by −1.5% and −3.2% in the plane and +1.5% along its normal", "values": {"valence_offset_eV": 4.16, "conduction_offset_eV": -0.1, "work_of_separation_J_per_m2": 1.18, "shortest_distance_across_A": 1.67, "interface_dipole_eV": 1.69, "alignment": "between types I and II, as the two conduction edges are nearly level"}, "standard_errors": {}, "definitions": {"valence_offset_eV": "The film's valence edge less the substrate's.", "conduction_offset_eV": "The film's conduction edge less the substrate's.", "work_of_separation_J_per_m2": "The energy to part the interface into two relaxed slabs, with the film still strained.", "shortest_distance_across_A": "The shortest distance between an atom of the substrate and one of the film.", "interface_dipole_eV": "How far joining raises the film's levels against the substrate's, from where a common vacuum level puts them."}, "search": ["the learned potential PET-MAD, with D3's dispersion, relaxed 32 placings, and has a work of separation of 1.30 J/m² for this one", "MgTiO₃ ends, before relaxing and in one cell of its face, in O₂, MgTi at 0.4 Å, O₂ at 1.2 Å, MgTiO at 2.1 Å", "SiGe ends, before relaxing and in one cell of its face, in SiGe, SiGe at 2.0 Å", "the far face of SiGe, away from the interface, is capped with hydrogen, which the count of atoms includes"], "other_endings": [], "bonding": "shortest distance across 1.67 Å (Si–O, the film's atom first); contacts within 1.17 times their covalent radii and 0.7 Å of both atoms' shortest: Si–O 3.6 per nm² at 1.67–1.71 Å, Ge–O 1.2 per nm² at 2.00 Å, Ge–Ti 3.6 per nm² at 2.49–2.67 Å, Si–Mg 1.2 per nm² at 2.67 Å, Si–Ti 1.2 per nm² at 3.10 Å", "structure": {"cell_A": [[0.0, 5.446, 0.0], [-15.134, 0.0, 0.0], [0.0, 0.0, 56.0]], "symbols": "O O Ti Mg O O Mg Ti O O O O Ti Mg O O Mg Ti O O O O Ti Mg O O Mg Ti O O O O Ti Mg O O Mg Ti O O O O Ti Mg O O Mg Ti O O O O Ti Mg O O Mg Ti O O O O Ti Mg O O Mg Ti O O O O Ti Mg O O Mg Ti O O O O Ti Mg O O Mg Ti O O O O Ti Mg O O Mg Ti O O O O Ti Mg O O Mg Ti O O O O Ti Mg O O Mg Ti O O O O Ti Mg O O Mg Ti O O O O Ti Mg O O Mg Ti O O O O Ti Mg O O Mg Ti O O Ge Si Ge Si Ge Si Ge Si Ge Si Ge Si Ge Si Ge Si Ge Si Ge Si Ge Si Ge Si H H Ge Si Ge Si Ge Si Ge Si Ge Si Ge Si Ge Si Ge Si Ge Si Ge Si Ge Si Ge Si H H Ge Si Ge Si Ge Si Ge Si Ge Si Ge Si Ge Si Ge Si Ge Si Ge Si Ge Si Ge Si H H Ge Si Ge Si Ge Si Ge Si Ge Si Ge Si Ge Si Ge Si Ge Si Ge Si Ge Si Ge Si H H", "substrate_atoms": 150, "positions_from_the_learned_potential_A": [[-5.75, 3.89, 6.98], [-6.65, 1.09, 7.11], [-10.28, 0.08, 7.51], [-7.44, 2.95, 7.41], [-9.03, 1.64, 7.98], [-8.5, 4.52, 8.13], [-10.02, 3.15, 8.87], [-7.67, 0.56, 8.86], [-5.89, 5.25, 9.23], [-6.85, 2.48, 9.35], [-8.28, 0.66, 10.61], [-9.24, 3.35, 10.75], [-7.55, 2.6, 11.05], [-5.05, 5.29, 11.07], [-6.58, 4.0, 11.79], [-6.03, 1.43, 11.87], [-7.57, 0.13, 12.6], [-5.04, 2.84, 12.6], [-8.41, 2.08, 12.89], [-9.39, 4.78, 13.01], [-5.74, 2.99, 14.33], [-6.73, 0.24, 14.45], [-10.09, 4.92, 14.74], [-7.57, 2.19, 14.74], [-9.11, 0.89, 15.47], [-8.55, 3.77, 15.56], [-10.09, 2.47, 16.29], [-7.57, 5.18, 16.3], [-5.89, 4.41, 16.58], [-6.87, 1.67, 16.7], [-8.26, 5.33, 18.02], [-9.25, 2.58, 18.14], [-7.57, 1.81, 18.43], [-5.04, 4.52, 18.43], [-6.6, 3.22, 19.17], [-6.04, 0.66, 19.25], [-7.55, 4.83, 19.97], [-5.04, 2.07, 19.95], [-8.44, 1.32, 20.28], [-9.38, 4.03, 20.48], [-5.79, 2.21, 21.64], [-6.71, 5.03, 21.87], [-10.0, 4.15, 22.2], [-7.64, 1.48, 22.08], [-9.03, 0.13, 22.96], [-8.56, 3.01, 23.09], [-10.12, 1.73, 23.88], [-7.43, 4.41, 23.75], [-5.88, 3.5, 23.74], [-6.2, 0.68, 24.52], [-0.71, 3.89, 6.98], [-1.61, 1.09, 7.11], [-5.23, 0.08, 7.51], [-2.39, 2.95, 7.41], [-3.98, 1.64, 7.98], [-3.46, 4.52, 8.13], [-4.98, 3.15, 8.87], [-2.63, 0.56, 8.86], [-0.84, 5.25, 9.23], [-1.81, 2.48, 9.35], [-3.24, 0.66, 10.61], [-4.2, 3.35, 10.75], [-2.51, 2.6, 11.05], [-0.0, 5.29, 11.07], [-1.53, 4.0, 11.79], [-0.98, 1.43, 11.87], [-2.52, 0.13, 12.6], [-0.0, 2.84, 12.6], [-3.36, 2.08, 12.89], [-4.35, 4.78, 13.01], [-0.7, 2.99, 14.33], [-1.68, 0.24, 14.45], [-5.04, 4.92, 14.74], [-2.52, 2.19, 14.74], [-4.06, 0.89, 15.47], [-3.51, 3.77, 15.56], [-5.04, 2.47, 16.29], [-2.52, 5.18, 16.3], [-0.84, 4.41, 16.58], [-1.83, 1.67, 16.7], [-3.22, 5.33, 18.02], [-4.2, 2.58, 18.14], [-2.52, 1.81, 18.43], [-0.0, 4.52, 18.43], [-1.53, 3.21, 19.17], [-0.97, 0.65, 19.25], [-2.54, 4.79, 19.92], [-15.11, 2.04, 19.94], [-3.38, 1.29, 20.24], [-4.36, 3.99, 20.36], [-0.68, 2.17, 21.66], [-1.66, 4.94, 21.77], [-5.08, 4.18, 22.07], [-2.49, 1.37, 22.04], [-3.98, 0.08, 22.82], [-3.48, 2.91, 22.82], [-4.96, 1.73, 23.5], [-2.52, 4.29, 23.56], [-0.92, 3.5, 23.77], [-1.62, 0.75, 24.27], [-10.8, 3.89, 6.98], [-11.69, 1.09, 7.11], [-0.19, 0.08, 7.51], [-12.48, 2.95, 7.41], [-14.07, 1.64, 7.98], [-13.55, 4.52, 8.13], [-15.07, 3.15, 8.87], [-12.72, 0.56, 8.86], [-10.93, 5.25, 9.23], [-11.9, 2.48, 9.35], [-13.32, 0.66, 10.61], [-14.29, 3.35, 10.75], [-12.6, 2.6, 11.05], [-10.09, 5.29, 11.07], [-11.62, 4.0, 11.79], [-11.07, 1.43, 11.87], [-12.61, 0.13, 12.6], [-10.09, 2.84, 12.6], [-13.45, 2.08, 12.89], [-14.44, 4.78, 13.01], [-10.79, 2.99, 14.33], [-11.77, 0.24, 14.45], [-15.13, 4.92, 14.74], [-12.61, 2.19, 14.74], [-14.15, 0.89, 15.47], [-13.6, 3.77, 15.56], [-15.13, 2.47, 16.29], [-12.61, 5.18, 16.3], [-10.93, 4.41, 16.58], [-11.91, 1.67, 16.7], [-13.31, 5.33, 18.02], [-14.29, 2.58, 18.14], [-12.61, 1.81, 18.43], [-10.09, 4.52, 18.43], [-11.61, 3.21, 19.21], [-11.07, 0.65, 19.32], [-12.6, 4.8, 20.03], [-10.12, 2.08, 20.03], [-13.43, 1.28, 20.3], [-14.41, 3.98, 20.39], [-10.76, 2.24, 21.84], [-11.73, 4.89, 22.01], [-0.04, 4.11, 22.07], [-12.59, 1.36, 22.17], [-14.16, 0.05, 22.88], [-13.6, 2.91, 22.95], [-0.01, 1.7, 23.57], [-12.74, 4.33, 23.75], [-11.01, 3.62, 24.35], [-12.11, 0.88, 24.37], [-9.1, 1.62, 47.8], [-10.99, 3.0, 47.81], [-7.2, 4.33, 45.83], [-9.1, 0.28, 45.84], [-9.1, 1.61, 43.85], [-7.21, 3.01, 43.85], [-7.21, 4.33, 41.87], [-9.1, 0.29, 41.87], [-9.1, 1.61, 39.89], [-7.21, 3.01, 39.89], [-7.21, 4.33, 37.9], [-9.1, 0.29, 37.9], [-9.1, 1.61, 35.92], [-7.21, 3.01, 35.92], [-7.21, 4.33, 33.93], [-9.1, 0.29, 33.93], [-9.1, 1.61, 31.95], [-7.21, 3.01, 31.95], [-7.17, 4.35, 30.04], [-9.11, 0.2, 30.07], [-9.13, 1.51, 28.16], [-7.25, 2.9, 28.2], [-7.51, 4.1, 26.26], [-9.01, 0.52, 26.03], [-9.1, 0.69, 49.02], [-10.98, 3.92, 48.99], [-12.88, 1.62, 47.8], [-14.77, 3.0, 47.81], [-10.99, 4.33, 45.83], [-12.88, 0.28, 45.84], [-12.88, 1.61, 43.85], [-10.99, 3.01, 43.85], [-10.99, 4.33, 41.87], [-12.88, 0.29, 41.87], [-12.88, 1.61, 39.89], [-10.99, 3.01, 39.89], [-10.99, 4.33, 37.9], [-12.88, 0.29, 37.9], [-12.88, 1.61, 35.92], [-10.99, 3.01, 35.92], [-10.99, 4.33, 33.93], [-12.88, 0.29, 33.93], [-12.88, 1.61, 31.95], [-10.99, 3.01, 31.95], [-11.03, 4.34, 29.99], [-12.9, 0.32, 29.92], [-12.86, 1.71, 27.96], [-10.93, 3.0, 28.04], [-10.78, 4.39, 26.13], [-12.61, 0.44, 25.94], [-12.88, 0.69, 49.02], [-14.76, 3.92, 48.99], [-1.53, 1.62, 47.8], [-3.42, 3.0, 47.81], [-14.77, 4.33, 45.83], [-1.53, 0.28, 45.84], [-1.53, 1.61, 43.85], [-14.77, 3.01, 43.85], [-14.78, 4.33, 41.87], [-1.53, 0.29, 41.87], [-1.53, 1.61, 39.89], [-14.78, 3.01, 39.89], [-14.78, 4.33, 37.9], [-1.53, 0.29, 37.9], [-1.53, 1.61, 35.92], [-14.78, 3.01, 35.92], [-14.78, 4.33, 33.93], [-1.53, 0.29, 33.93], [-1.53, 1.61, 31.95], [-14.78, 3.01, 31.95], [-14.79, 4.36, 29.94], [-1.53, 0.35, 29.86], [-1.49, 1.69, 27.81], [-14.72, 3.14, 27.87], [-14.55, 4.4, 25.83], [-1.52, 0.21, 25.86], [-1.53, 0.69, 49.02], [-3.41, 3.92, 48.99], [-5.31, 1.62, 47.8], [-7.2, 3.0, 47.81], [-3.42, 4.33, 45.83], [-5.31, 0.28, 45.84], [-5.31, 1.61, 43.85], [-3.42, 3.01, 43.85], [-3.43, 4.33, 41.87], [-5.32, 0.29, 41.87], [-5.32, 1.61, 39.89], [-3.43, 3.01, 39.89], [-3.43, 4.33, 37.9], [-5.32, 0.29, 37.9], [-5.32, 1.61, 35.92], [-3.43, 3.01, 35.92], [-3.43, 4.33, 33.93], [-5.32, 0.29, 33.93], [-5.32, 1.61, 31.95], [-3.43, 3.01, 31.95], [-3.4, 4.32, 29.92], [-5.28, 0.31, 29.93], [-5.34, 1.58, 27.9], [-3.45, 3.02, 27.88], [-3.56, 4.33, 25.93], [-5.67, 0.08, 25.99], [-5.31, 0.69, 49.02], [-7.2, 3.92, 48.99]], "relaxed_positions_A": [[-5.75, 3.89, 6.98], [-6.65, 1.09, 7.11], [-10.28, 0.08, 7.51], [-7.44, 2.95, 7.41], [-9.03, 1.64, 7.98], [-8.5, 4.52, 8.13], [-10.02, 3.15, 8.87], [-7.67, 0.56, 8.86], [-5.89, 5.25, 9.23], [-6.85, 2.48, 9.35], [-8.28, 0.66, 10.61], [-9.24, 3.35, 10.75], [-7.55, 2.6, 11.05], [-5.05, 5.29, 11.07], [-6.58, 4.0, 11.79], [-6.03, 1.43, 11.87], [-7.57, 0.13, 12.6], [-5.04, 2.84, 12.6], [-8.41, 2.08, 12.89], [-9.39, 4.78, 13.01], [-5.74, 2.99, 14.33], [-6.73, 0.24, 14.45], [-10.09, 4.92, 14.74], [-7.57, 2.19, 14.74], [-9.11, 0.89, 15.47], [-8.55, 3.77, 15.56], [-10.09, 2.47, 16.29], [-7.57, 5.18, 16.3], [-5.89, 4.41, 16.58], [-6.87, 1.67, 16.7], [-8.26, 5.33, 18.02], [-9.25, 2.58, 18.14], [-7.57, 1.81, 18.43], [-5.04, 4.52, 18.43], [-6.61, 3.23, 19.15], [-6.05, 0.67, 19.24], [-7.57, 4.83, 19.99], [-5.04, 2.08, 19.97], [-8.45, 1.32, 20.28], [-9.4, 4.01, 20.49], [-5.81, 2.21, 21.64], [-6.72, 5.05, 21.86], [-10.05, 4.16, 22.22], [-7.65, 1.48, 22.1], [-9.04, 0.12, 22.95], [-8.57, 3.0, 23.13], [-10.12, 1.72, 23.89], [-7.47, 4.39, 23.78], [-5.86, 3.52, 23.73], [-6.19, 0.7, 24.53], [-0.71, 3.89, 6.98], [-1.61, 1.09, 7.11], [-5.23, 0.08, 7.51], [-2.39, 2.95, 7.41], [-3.98, 1.64, 7.98], [-3.46, 4.52, 8.13], [-4.98, 3.15, 8.87], [-2.63, 0.56, 8.86], [-0.84, 5.25, 9.23], [-1.81, 2.48, 9.35], [-3.24, 0.66, 10.61], [-4.2, 3.35, 10.75], [-2.51, 2.6, 11.05], [-0.0, 5.29, 11.07], [-1.53, 4.0, 11.79], [-0.98, 1.43, 11.87], [-2.52, 0.13, 12.6], [0.0, 2.84, 12.6], [-3.36, 2.08, 12.89], [-4.35, 4.78, 13.01], [-0.7, 2.99, 14.33], [-1.68, 0.24, 14.45], [-5.04, 4.92, 14.74], [-2.52, 2.19, 14.74], [-4.06, 0.89, 15.47], [-3.51, 3.77, 15.56], [-5.04, 2.47, 16.29], [-2.52, 5.18, 16.3], [-0.84, 4.41, 16.58], [-1.83, 1.67, 16.7], [-3.22, 5.33, 18.02], [-4.2, 2.58, 18.14], [-2.52, 1.81, 18.43], [0.0, 4.52, 18.43], [-1.54, 3.21, 19.15], [-0.98, 0.66, 19.23], [-2.54, 4.78, 19.95], [-15.11, 2.04, 19.96], [-3.38, 1.28, 20.24], [-4.37, 3.98, 20.36], [-0.67, 2.15, 21.66], [-1.64, 4.94, 21.77], [-5.1, 4.2, 22.09], [-2.48, 1.36, 22.05], [-3.98, 0.08, 22.81], [-3.48, 2.91, 22.8], [-4.95, 1.75, 23.5], [-2.53, 4.28, 23.55], [-0.94, 3.48, 23.76], [-1.65, 0.77, 24.27], [-10.8, 3.89, 6.98], [-11.69, 1.09, 7.11], [-0.19, 0.08, 7.51], [-12.48, 2.95, 7.41], [-14.07, 1.64, 7.98], [-13.55, 4.52, 8.13], [-15.07, 3.15, 8.87], [-12.72, 0.56, 8.86], [-10.93, 5.25, 9.23], [-11.9, 2.48, 9.35], [-13.32, 0.66, 10.61], [-14.29, 3.35, 10.75], [-12.6, 2.6, 11.05], [-10.09, 5.29, 11.07], [-11.62, 4.0, 11.79], [-11.07, 1.43, 11.87], [-12.61, 0.13, 12.6], [-10.09, 2.84, 12.6], [-13.45, 2.08, 12.89], [-14.44, 4.78, 13.01], [-10.79, 2.99, 14.33], [-11.77, 0.24, 14.45], [-15.13, 4.92, 14.74], [-12.61, 2.19, 14.74], [-14.15, 0.89, 15.47], [-13.6, 3.77, 15.56], [-15.13, 2.47, 16.29], [-12.61, 5.18, 16.3], [-10.93, 4.41, 16.58], [-11.91, 1.67, 16.7], [-13.31, 5.33, 18.02], [-14.29, 2.58, 18.14], [-12.61, 1.81, 18.43], [-10.09, 4.52, 18.43], [-11.62, 3.22, 19.2], [-11.07, 0.66, 19.3], [-12.59, 4.8, 20.05], [-10.12, 2.08, 20.05], [-13.44, 1.28, 20.29], [-14.42, 3.97, 20.38], [-10.76, 2.22, 21.84], [-11.74, 4.9, 21.99], [-0.01, 4.11, 22.1], [-12.6, 1.37, 22.2], [-14.16, 0.05, 22.92], [-13.61, 2.93, 22.95], [-0.0, 1.7, 23.61], [-12.78, 4.35, 23.88], [-11.02, 3.62, 24.3], [-12.1, 0.92, 24.38], [-9.07, 1.62, 47.77], [-10.97, 3.0, 47.79], [-7.18, 4.33, 45.81], [-9.08, 0.29, 45.81], [-9.08, 1.61, 43.83], [-7.19, 3.01, 43.83], [-7.19, 4.33, 41.85], [-9.08, 0.29, 41.85], [-9.08, 1.61, 39.86], [-7.19, 3.01, 39.86], [-7.19, 4.33, 37.88], [-9.08, 0.29, 37.88], [-9.08, 1.61, 35.89], [-7.19, 3.01, 35.89], [-7.19, 4.33, 33.91], [-9.08, 0.29, 33.91], [-9.08, 1.61, 31.92], [-7.19, 3.01, 31.92], [-7.16, 4.35, 30.01], [-9.09, 0.2, 30.05], [-9.11, 1.49, 28.13], [-7.25, 2.89, 28.18], [-7.44, 4.12, 26.26], [-9.01, 0.48, 25.99], [-9.07, 0.69, 49.0], [-10.96, 3.92, 48.97], [-12.86, 1.62, 47.77], [-14.75, 3.0, 47.79], [-10.97, 4.33, 45.81], [-12.86, 0.29, 45.81], [-12.86, 1.61, 43.83], [-10.97, 3.01, 43.83], [-10.97, 4.33, 41.85], [-12.86, 0.29, 41.85], [-12.86, 1.61, 39.86], [-10.97, 3.01, 39.86], [-10.97, 4.33, 37.88], [-12.86, 0.29, 37.88], [-12.86, 1.61, 35.89], [-10.97, 3.01, 35.89], [-10.97, 4.33, 33.91], [-12.86, 0.29, 33.91], [-12.86, 1.61, 31.92], [-10.97, 3.01, 31.92], [-11.01, 4.33, 29.96], [-12.88, 0.29, 29.93], [-12.86, 1.69, 27.97], [-10.91, 2.95, 28.03], [-10.79, 4.37, 26.13], [-12.59, 0.45, 25.95], [-12.86, 0.69, 49.0], [-14.74, 3.92, 48.97], [-1.51, 1.62, 47.77], [-3.4, 3.0, 47.79], [-14.75, 4.33, 45.81], [-1.51, 0.29, 45.81], [-1.51, 1.61, 43.83], [-14.75, 3.01, 43.83], [-14.76, 4.33, 41.85], [-1.51, 0.29, 41.85], [-1.51, 1.61, 39.86], [-14.75, 3.01, 39.86], [-14.76, 4.33, 37.88], [-1.51, 0.29, 37.88], [-1.51, 1.61, 35.89], [-14.75, 3.01, 35.89], [-14.76, 4.33, 33.91], [-1.51, 0.29, 33.91], [-1.51, 1.61, 31.92], [-14.75, 3.01, 31.92], [-14.78, 4.36, 29.94], [-1.51, 0.35, 29.85], [-1.47, 1.71, 27.79], [-14.7, 3.15, 27.89], [-14.58, 4.41, 25.85], [-1.53, 0.23, 25.86], [-1.51, 0.69, 49.0], [-3.39, 3.92, 48.97], [-5.29, 1.62, 47.77], [-7.18, 3.0, 47.79], [-3.4, 4.33, 45.81], [-5.29, 0.29, 45.81], [-5.29, 1.61, 43.83], [-3.4, 3.01, 43.83], [-3.4, 4.33, 41.85], [-5.3, 0.29, 41.85], [-5.3, 1.61, 39.86], [-3.4, 3.01, 39.86], [-3.4, 4.33, 37.88], [-5.3, 0.29, 37.88], [-5.3, 1.61, 35.89], [-3.4, 3.01, 35.89], [-3.4, 4.33, 33.91], [-5.3, 0.29, 33.91], [-5.3, 1.61, 31.92], [-3.4, 3.01, 31.92], [-3.38, 4.33, 29.91], [-5.27, 0.3, 29.91], [-5.32, 1.59, 27.88], [-3.43, 3.02, 27.9], [-3.54, 4.33, 25.94], [-5.62, 0.12, 25.99], [-5.29, 0.69, 49.0], [-7.18, 3.92, 48.97]], "largest_force_eV_per_A": 0.044}, "notes_on_the_results": {"warnings": ["Alone, the slab of SiGe has states deep in its gap, as a face that isn't fully reconstructed does. Its bare levels, the dipole and the work may therefore be far from a real surface's, and so may the line-up where the crystals hardly bond."]}, "run_times": ["structure search with the learned potential PET-MAD and D3 (254 atoms): 843 s on 16 vCPUs (AMD EPYC).", "r²SCAN+rVV10 potentials and edges of a bulk crystal in our DFT code, 2 runs (2 to 10 atoms): 3 to 5 s each on 16 vCPUs (AMD EPYC).", "HSE06 band edges of a bulk crystal in our DFT code, 2 runs (2 to 10 atoms): 4 to 7 s each on 16 vCPUs (AMD EPYC).", "r²SCAN+rVV10 relaxation of a slab in our DFT code, 3 runs (104 to 254 atoms): 259 to 1,994 s each on 16 vCPUs (Intel Xeon).", "r²SCAN+rVV10 single point of a slab in our DFT code, 3 runs (104 to 254 atoms): 90 to 512 s each on 16 vCPUs (Intel Xeon)."]}